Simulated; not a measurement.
{"formula": "CaGaB3O7", "space_group": "Cmme", "property": "effective masses", "method": {"name": "r²SCAN without spin–orbit coupling or phonons, as the bare bands' conductivity masses, averaged over each edge's carriers at 300 K", "program": "The DFT code and BoltzTraP2 26.3.1", "known_error": "In our tests against HSE06 with spin–orbit coupling, r²SCAN's mean masses were 8% off for the electrons of 12 semiconductors and 13% off for the holes of nine, which were mostly too light."}, "notes": ["A carrier's mass is the harmonic mean over directions.", "The distance to the next band is the least at one k-point, among the states within 0.1 eV of the edge.", "Coordinates of k are in the reciprocal axes of the conventional cell.", "The remaining notes are on the crystal's structure and ground state.", "The gap in r²SCAN is typically 20 to 30% too narrow, by our tests."], "structure": {"cell": {"a": 7.968, "b": 11.806, "c": 4.464}, "sites": [["Ca", "4e", 0.25, 0.25, 0], ["Ga", "4c", 0, 0, 0], ["B", "4b", 0.25, 0, 0.5], ["B", "8m", 0, 0.1379, 0.4599], ["O", "4g", 0, 0.25, 0.3296], ["O", "8m", 0, 0.1356, 0.7735], ["O", "16o", 0.1478, 0.0748, 0.3085]], "relaxed_in": "r²SCAN", "starting_structure": "a guess, made by putting other elements into another crystal's structure, and relaxing or resizing it with learned potentials"}, "values": {"electron_mass_mₑ": 0.65, "electron_masses_by_direction_mₑ": {"along c": 0.6, "along b": 0.67, "along a": 0.69}, "electron_density_of_states_mass_mₑ": 0.64, "effective_density_of_conduction_states_at_300_K_per_cm3": 1.3e+19, "conduction_bottom_at": "Γ", "distance_to_the_next_conduction_band_eV": 0.84, "hole_mass_mₑ": 1.5, "hole_masses_by_direction_mₑ": {"along a": 0.86, "along b": 2.3, "along c": 2.8}, "hole_density_of_states_mass_mₑ": 1.8, "effective_density_of_valence_states_at_300_K_per_cm3": 5.8e+19, "valence_top_at": "zone-boundary point k = (0, 1, 0)", "distance_to_the_next_valence_band_eV": 0.12}, "ground_state": {"method": "r²SCAN", "program": "dft", "energy_above_hull_meV_per_atom": 4, "magnetic_order": "none"}, "run_times": {"this_property": ["r²SCAN single point with band energies, 5 runs (24 atoms, 54 k-points): from 8 s (bands at 54 k-points) to 16 s (bands at 320 k-points) on 16 vCPUs (AMD EPYC), summing to 62 s.", "BoltzTraP2, band interpolation and Boltzmann transport (24 atoms, 6 bands, 553 irreducible k-points): 8 s on 4 vCPUs (AMD EPYC).", "Together these used 17 vCPU-minutes."]}}